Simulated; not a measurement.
{"formula": "La2ScPt7P3", "space_group": "I-4m2", "property": "plasma frequency and Fermi velocity", "method": {"name": "r²SCAN", "program": "The DFT code and BoltzTraP2 26.3.1", "known_error": "In our tests on 28 metals, its plasma frequencies missed the measured ones by 13% in the median and were mostly too high, most of all in the magnets Fe and FeSn, at 1.7 and 2.6 times the measured."}, "notes": ["BoltzTraP2 interpolated the bands from 245 irreducible k-points. The sums over the Fermi surface are at 300 K, without spin–orbit coupling. The plasma frequency is Drude's, unscreened. All electrons are taken to have one mean free path λ, which isn't calculated. Correlations that make electrons heavier are left out."], "structure": {"cell": {"a": 4.142, "c": 27.122}, "sites": [["La", "4e", 0, 0, 0.1656], ["Sc", "2a", 0, 0, 0], ["Pt", "2b", 0, 0, 0.5], ["Pt", "4e", 0, 0, 0.2918], ["Pt", "4f", 0, 0.5, 0.0718], ["Pt", "4f", 0, 0.5, 0.5725], ["P", "2c", 0, 0.5, 0.25], ["P", "4e", 0, 0, 0.3813]], "relaxed_in": "r²SCAN", "starting_structure": "a guess, made by putting other elements into another crystal's structure, and relaxing or resizing it with learned potentials"}, "values": {"plasma_frequency_eV": 3.01, "rms_fermi_velocity_1e5_m_per_s": 4.36, "resistivity_times_mean_free_path_1e-16_ohm_m2": 25.1, "lowest_plasma_frequency_eV": 1.9, "highest_plasma_frequency_eV": 3.43, "resistivity_times_mean_free_path_along_best_axis_1e-16_ohm_m2": 19.3, "resistivity_times_mean_free_path_along_worst_axis_1e-16_ohm_m2": 63.3}, "ground_state": {"method": "r²SCAN", "program": "dft", "energy_above_hull_meV_per_atom": 0, "magnetic_order": "none"}, "notes_on_the_results": {"notes": ["The plasma frequency is 3.43 eV in the ab plane and 1.90 along c, with a root mean square of 3.01. On their own k-mesh, these sums have 0.33 states per eV and atom at the Fermi level.", "The resistivity times λ is 19.3 × 10⁻¹⁶ Ω m² in the ab plane and 63.3 along c, with a harmonic mean of 25.1."]}, "run_times": {"this_property": ["r²SCAN single point with band energies (13 atoms, 200 k-points, bands at 45 k-points): 33 s on 4 vCPUs (AMD EPYC).", "r²SCAN single point with band energies, 4 runs (13 atoms, 200 k-points): from 13 s (bands at 106 k-points) to 41 s (bands at 320 k-points) on 16 vCPUs (AMD EPYC), summing to 2.0 min.", "BoltzTraP2, band interpolation and Boltzmann transport, 3 runs (13 atoms, 7 bands): from 4 s (45 irreducible k-points) to 5 s (245 irreducible k-points) on 4 vCPUs (AMD EPYC), summing to 14 s.", "Together these used 35 vCPU-minutes."]}}